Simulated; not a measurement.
{"series": "Ni clusters on TiN(111), with a full layer of NH in the places of the next N", "what_changes": "the number of atoms", "about": "These values are gathered from the members' own records, and the series may have further members that aren't given here. A pair of members is compared in the methods that have both. The methods disagree on it if two put it in opposite orders, each by more than any stated margin, and it's otherwise too close to tell if one is within that margin. Signs are counted likewise. A percentage is null where the mean size is within the margin. Agreement between methods doesn't show that they're right.", "quantities": [{"quantity": "heaped less flat, for the whole cluster (positive if flat is lower), in eV", "methods_and_checks": ["Slab DFT in our DFT code, on the lowest flat and heaped clusters that a search with learned potentials and DFT found. Each semilocal method relaxed those, and any hybrid's or VASP's values are single points. A positive binding is a gain. One that breaks or much stretches a bond of the slab counts as reacted, and is used only where no other was found, or where most clusters react. A cluster is heaped if an atom sits on top of others, or stands over 1.2 Å above one and clearly further from the slab, so an upright one counts. Any other is called flat, and can be tilted, puckered or even three-dimensional. Either may be a saddle. This method missed our own marks against measurements. In r²SCAN+rVV10, dimers' binding on metals had a median error of 47% (0.09 eV; always guessing the measured median gives 34%), too strong in 6 of 14, with the right sign in 10 of 11 changes over 0.1 eV. Lone atoms' binding, nearly all on metals, had a median error of 26% (0.53 eV; always guessing the measured median gives 15%), too strong in 21 of 26, with the right sign in 48 of 62 changes over 0.1 eV. Whether the flat cluster of six is the lower gave the observed wetting in 50 of 59 pairs, and wrongly said 'wets' in 9 and 'does not wet' in 0, while guessing that metals alone are wetted gets 50. No nitride, silica or passivated face was among these. The search can miss a form's lowest cluster, and the slab, its mesh or a sheet's cell can be too small. A search of twice the effort from another seed, on 25 random pairs whose surface mostly stays intact, ended over 0.1 eV lower for 8 of 129 structures and as much higher for 1 (by at most 1.2 eV, or 11% of that one's binding against free atoms). It found 6 forms that the first hadn't, and missed 3. With a denser mesh (and a metal one layer thicker) or a wider sheet, the binding per atom of 12 clusters of four against free atoms moved by at most 0.09 eV (2%). Heaped less flat moved by at most 0.11 eV (10% of its mean size), but for one case whose new search missed the lowest heap, by 2.0 eV."], "members": [{"member": "3 atoms", "note": "Its own record lists doubts.", "r²SCAN+rVV10": 1.58}, {"member": "4 atoms", "note": "A reacted structure lies 0.5 eV lower in r²SCAN+rVV10. Its own record lists doubts.", "r²SCAN+rVV10": 0.59, "RPBE": 0.53}, {"member": "5 atoms", "note": "Its flat form's atoms differ in height by 0.8 Å, so that form isn't a level layer. A reacted structure lies 1.7 eV lower in r²SCAN+rVV10. Its own record lists doubts.", "r²SCAN+rVV10": -0.9}], "agreement": {"margin": 0.05}}, {"quantity": "energy per atom over the bulk metal, in eV", "methods_and_checks": ["Slab DFT in our DFT code, on the lowest flat and heaped clusters that a search with learned potentials and DFT found. Each semilocal method relaxed those, and any hybrid's or VASP's values are single points. A positive binding is a gain. One that breaks or much stretches a bond of the slab counts as reacted, and is used only where no other was found, or where most clusters react. A cluster is heaped if an atom sits on top of others, or stands over 1.2 Å above one and clearly further from the slab, so an upright one counts. Any other is called flat, and can be tilted, puckered or even three-dimensional. Either may be a saddle. This method missed our own marks against measurements. In r²SCAN+rVV10, dimers' binding on metals had a median error of 47% (0.09 eV; always guessing the measured median gives 34%), too strong in 6 of 14, with the right sign in 10 of 11 changes over 0.1 eV. Lone atoms' binding, nearly all on metals, had a median error of 26% (0.53 eV; always guessing the measured median gives 15%), too strong in 21 of 26, with the right sign in 48 of 62 changes over 0.1 eV. Whether the flat cluster of six is the lower gave the observed wetting in 50 of 59 pairs, and wrongly said 'wets' in 9 and 'does not wet' in 0, while guessing that metals alone are wetted gets 50. No nitride, silica or passivated face was among these. The search can miss a form's lowest cluster, and the slab, its mesh or a sheet's cell can be too small. A search of twice the effort from another seed, on 25 random pairs whose surface mostly stays intact, ended over 0.1 eV lower for 8 of 129 structures and as much higher for 1 (by at most 1.2 eV, or 11% of that one's binding against free atoms). It found 6 forms that the first hadn't, and missed 3. With a denser mesh (and a metal one layer thicker) or a wider sheet, the binding per atom of 12 clusters of four against free atoms moved by at most 0.09 eV (2%). Heaped less flat moved by at most 0.11 eV (10% of its mean size), but for one case whose new search missed the lowest heap, by 2.0 eV."], "members": [{"member": "3 atoms", "note": "Its own record lists doubts.", "r²SCAN+rVV10": 1.45, "RPBE": 1.39}, {"member": "4 atoms", "note": "A reacted structure lies 0.5 eV lower in r²SCAN+rVV10. Its own record lists doubts.", "r²SCAN+rVV10": 1.62, "RPBE": 1.54}, {"member": "5 atoms", "note": "Its flat form's atoms differ in height by 0.8 Å, so that form isn't a level layer. A reacted structure lies 1.7 eV lower in r²SCAN+rVV10. Its own record lists doubts.", "r²SCAN+rVV10": 1.85, "RPBE": 1.74}, {"member": "6 atoms", "note": "A reacted structure lies 3.1 eV lower in r²SCAN+rVV10. Its own record lists doubts.", "r²SCAN+rVV10": 1.83, "RPBE": 1.72}], "agreement": {"margin": 0.04, "RPBE against r²SCAN+rVV10": {"on_each_member's_sign": {"agree": 4, "disagree": 0}, "on_each_pair's_order": {"agree": 5, "disagree": 0, "too_close_to_tell": 1}, "mean_difference": -0.09, "mean_absolute_difference_as_percent_of_the_mean_size": 5.3, "mean_absolute_difference_in_changes_between_members_as_percent_of_their_mean_size": 12.8}}}, {"quantity": "binding of the last atom, against a lone adatom, in eV", "methods_and_checks": ["Slab DFT in our DFT code, on the lowest flat and heaped clusters that a search with learned potentials and DFT found. Each semilocal method relaxed those, and any hybrid's or VASP's values are single points. A positive binding is a gain. One that breaks or much stretches a bond of the slab counts as reacted, and is used only where no other was found, or where most clusters react. A cluster is heaped if an atom sits on top of others, or stands over 1.2 Å above one and clearly further from the slab, so an upright one counts. Any other is called flat, and can be tilted, puckered or even three-dimensional. Either may be a saddle. This method missed our own marks against measurements. In r²SCAN+rVV10, dimers' binding on metals had a median error of 47% (0.09 eV; always guessing the measured median gives 34%), too strong in 6 of 14, with the right sign in 10 of 11 changes over 0.1 eV. Lone atoms' binding, nearly all on metals, had a median error of 26% (0.53 eV; always guessing the measured median gives 15%), too strong in 21 of 26, with the right sign in 48 of 62 changes over 0.1 eV. Whether the flat cluster of six is the lower gave the observed wetting in 50 of 59 pairs, and wrongly said 'wets' in 9 and 'does not wet' in 0, while guessing that metals alone are wetted gets 50. No nitride, silica or passivated face was among these. The search can miss a form's lowest cluster, and the slab, its mesh or a sheet's cell can be too small. A search of twice the effort from another seed, on 25 random pairs whose surface mostly stays intact, ended over 0.1 eV lower for 8 of 129 structures and as much higher for 1 (by at most 1.2 eV, or 11% of that one's binding against free atoms). It found 6 forms that the first hadn't, and missed 3. With a denser mesh (and a metal one layer thicker) or a wider sheet, the binding per atom of 12 clusters of four against free atoms moved by at most 0.09 eV (2%). Heaped less flat moved by at most 0.11 eV (10% of its mean size), but for one case whose new search missed the lowest heap, by 2.0 eV."], "members": [{"member": "4 atoms", "note": "A reacted structure lies 0.5 eV lower in r²SCAN+rVV10. Its own record lists doubts.", "r²SCAN+rVV10": -0.26, "RPBE": -0.18}, {"member": "5 atoms", "note": "Its flat form's atoms differ in height by 0.8 Å, so that form isn't a level layer. A reacted structure lies 1.7 eV lower in r²SCAN+rVV10. Its own record lists doubts.", "r²SCAN+rVV10": -0.87, "RPBE": -0.69}, {"member": "6 atoms", "note": "A reacted structure lies 3.1 eV lower in r²SCAN+rVV10. Its own record lists doubts.", "r²SCAN+rVV10": 0.17, "RPBE": 0.2}], "agreement": {"margin": 0.05, "RPBE against r²SCAN+rVV10": {"on_each_member's_sign": {"agree": 3, "disagree": 0}, "on_each_pair's_order": {"agree": 3, "disagree": 0}, "mean_difference": 0.0967, "mean_absolute_difference_as_percent_of_the_mean_size": 22.3, "mean_absolute_difference_in_changes_between_members_as_percent_of_their_mean_size": 14.4}}}]}